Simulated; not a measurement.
{"formula": "FrCdAuS2", "space_group": "Cmme", "property": "band gap", "method": {"name": "HSE06, without phonons or spin–orbit coupling, but for the values that name the coupling", "program": "dft", "known_error": "In our tests on 150 semiconductors to which it gave 1 to 4 eV, HSE06 missed the measured gap by 0.3 eV on average, and was up to about 1 eV too narrow in ionic ones."}, "notes": ["HSE06's band edges were sought on its k-mesh, at points where the ground state's bands lie at or near their edges, and where its own levels pointed to a narrower gap. So a place that symmetry doesn't fix is usually taken from those bands, and is only rough.", "The change that spin–orbit coupling makes to the gap is from HSE06 made self-consistent with it.", "In our tests on 16 gaps under 4 eV, HSE06 with the coupling was 0.2 eV narrower than measured on average, and it can be 1 eV narrower in an ionic crystal.", "Coordinates of k are in the reciprocal axes of the conventional cell.", "The remaining notes are on the crystal's structure and ground state.", "Nearly all the compounds of Fr from which the hull is built are copies of like elements' compounds, so a missing competing phase is likelier than usual."], "values": {"band_gap_eV": 2.96, "gap_type": "indirect", "valence_top_at": "zone-boundary point k = (0, 0, 0.5)", "conduction_bottom_at": "Γ", "least_direct_gap_eV": 3.21, "least_direct_gap_at": "near k = (0, 0, 0.07)", "band_gap_with_spin_orbit_eV": 2.86, "least_direct_gap_with_spin_orbit_eV": 3.04}, "structure": {"cell": {"a": 6.554, "b": 14.042, "c": 6.149}, "sites": [["Fr", "4g", 0, 0.25, 0.271], ["Cd", "4a", 0.25, 0, 0], ["Au", "4d", 0, 0, 0.5], ["S", "8m", 0, 0.1076, 0.7869]], "relaxed_in": "r²SCAN+rVV10", "starting_structure": "a guess, made by putting other elements into another crystal's structure, with its cell estimated from like compounds, by learned potentials and a fit to DFT's volumes"}, "ground_state": {"method": "r²SCAN+rVV10", "program": "dft", "energy_above_hull_meV_per_atom": 0, "band_gap_eV": 2.42, "band_gap_with_spin_orbit_eV": 2.32, "magnetic_order": "none"}, "run_times": {"this_property": ["HSE06 single point with band energies (10 atoms, 36 k-points, bands at 4 k-points): 17 s on 32 vCPUs (Intel Xeon).", "HSE06 single point with band energies (10 atoms, 3×3×3 k-mesh, bands at 2 k-points): 14 s on 16 vCPUs (Intel Xeon).", "HSE06+SOC single point with band energies (10 atoms, 3×3×3 k-mesh, bands at 2 k-points): 7.5 min on 32 vCPUs (Intel Xeon).", "Together these used 4.2 vCPU-hours."]}}